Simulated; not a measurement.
{"formula": "Rb2ZrSi2O7", "space_group": "P2_1/m", "property": "effective masses", "method": {"name": "r²SCAN without spin–orbit coupling or phonons, as the bare bands' conductivity masses, averaged over each edge's carriers at 300 K", "program": "The DFT code and BoltzTraP2 26.3.1", "known_error": "In our tests against HSE06 with spin–orbit coupling, r²SCAN's mean masses were 8% off for the electrons of 12 semiconductors and 13% off for the holes of nine, which were mostly too light."}, "notes": ["A carrier's mass is the harmonic mean over directions.", "The distance to the next band is the least at one k-point, among the states within 0.1 eV of the edge.", "The remaining notes are on the crystal's structure and ground state.", "The gap in r²SCAN is typically 20 to 30% too narrow, by our tests."], "values": {"electron_mass_mₑ": 1.4, "electron_masses_by_direction_mₑ": {"along b": 0.92, "along [101]": 1.3, "at 13° from [10−1]": 3.6}, "electron_density_of_states_mass_mₑ": 1.4, "effective_density_of_conduction_states_at_300_K_per_cm3": 4.3e+19, "conduction_bottom_at": "Γ", "distance_to_the_next_conduction_band_eV": 0.14, "hole_mass_mₑ": 2.4, "hole_masses_by_direction_mₑ": {"along b": 1.4, "along [101]": 2.1, "at 14° from [10−1]": 34}, "hole_density_of_states_mass_mₑ": 3.6, "effective_density_of_valence_states_at_300_K_per_cm3": 1.7e+20, "valence_top_at": "Γ", "distance_to_the_next_valence_band_eV": 0.01}, "structure": {"cell": {"a": 7.225, "b": 5.653, "c": 9.051, "beta": 107.55}, "sites": [["Rb", "2e", 0.1861, 0.25, 0.0431], ["Rb", "2e", 0.3035, 0.25, 0.4697], ["Zr", "2e", 0.7712, 0.25, 0.2384], ["Si", "2e", 0.5684, 0.25, 0.8251], ["Si", "2e", 0.904, 0.25, 0.6666], ["O", "2e", 0.6886, 0.25, 0.6956], ["O", "2e", 0.7236, 0.25, 0.9961], ["O", "2e", 0.8497, 0.25, 0.4794], ["O", "4f", 0.0151, 0.0123, 0.7457], ["O", "4f", 0.4376, 0.0122, 0.7871]], "relaxed_in": "r²SCAN", "starting_structure": "a guess, made by putting other elements into another crystal's structure, and relaxing or resizing it with learned potentials"}, "ground_state": {"method": "r²SCAN", "program": "dft", "energy_above_hull_meV_per_atom": 0, "magnetic_order": "none"}, "run_times": {"this_property": ["r²SCAN single point with band energies, 5 runs (24 atoms, 24 k-points): from 28 s (bands at 48 k-points) to 41 s (bands at 320 k-points) on 16 vCPUs (Intel Xeon), summing to 2.9 min.", "BoltzTraP2, band interpolation and Boltzmann transport (24 atoms, 9 bands, 538 irreducible k-points): 5 s on 4 vCPUs (AMD EPYC).", "Together these used 46 vCPU-minutes."]}}